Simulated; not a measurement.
{"material": "Pbcm TlF(100) on Pca2₁ Bi₂MoO₆(120)", "family": "junctions of semiconductors and insulators", "design": {"substrate": "Bi2MoO6", "film": "TlF", "fit": 1}, "method": "One abrupt interface between two stoichiometric slabs in vacuum, at 0 K, with the film strained to the substrate. Indices are on the axes of each space group's standard setting. Each crystal was relaxed beforehand in r²SCAN+rVV10 in VASP. The learned potential PET-MAD ranked its faces and endings, and with D3 chose the arrangement, and but for magnetic metals and some other magnets set the film's thinning and inner displacements and each slab's far face, which DFT holds as they are. r²SCAN+rVV10 in our DFT code (PAW, 480 eV, dipole correction) relaxed up to 6 Å on each side of the interface, and the same atoms of each slab alone, for up to three pairs of endings. The values are those of the pair with the highest work of separation less the cost of its two cuts, which is the potential's less what the bare slabs gain in DFT. Band edges are those of the unstrained bulk crystals in HSE06, plus any spin–orbit shift from r²SCAN in VASP, lined up by the atoms' potentials in each slab's middle, and followed to the interface along any field there.", "check_against_measurements": {"summary": "The valence offsets were compared with published measurements on 103 pairs, whatever face was measured, and the conduction offsets on 40, many of them derived from measured gaps. They were 0.91 and 0.93 eV off (root mean square). Half of the valence offsets were within 0.38 eV, but 19 missed by over 1 eV, and the worst by 3.9 eV. Sorted afterwards, those with a face that is said to be made neutral by a partly filled plane, or with a warning of a field, did no better than predicting no change, and those with a gap of over 6 eV were about 1.2 eV off. The work and the dipole are unchecked. About a fifth of the library was added after this comparison: most of its magnets, ordered alloys and semimetals, every crystal of over 24 atoms, and those with Pr, Nd or a noble gas.", "properties": {"valence offset": {"bar": "missed, with a mean error in a change of 0.92 eV, against a bar of 0.35 and 1.76 for predicting no change", "least_change_taken_as_resolved": "0.95 eV"}, "conduction offset": {"bar": "missed, with a mean error in a change of 0.70 eV, against a bar of 0.35 and 1.42 for predicting no change", "least_change_taken_as_resolved": "0.95 eV"}}}, "warnings": ["Only those faces of Bi₂MoO₆ that have small cells were tried, so it may have one of lower energy.", "Nothing tests how far the two crystals would react in time, or whether this interface could be grown. Other faces, endings or oxygen contents can give very different values."], "caution": "Some of these results are doubtful; see the notes after them.", "substrate": {"formula": "Bi2MoO6", "space_group": "Pca2_1", "lattice_lengths_A": [5.474, 16.184, 5.473], "face": "(120)", "cells_in_the_ending": 1, "outer_planes_before_relaxing": "O₂, Mo at 1.0 Å, Bi₂O at 1.7 Å, O₇ at 2.1 Å (the cut goes through a plane of O₉, and leaves it partly filled, with O₂)", "on_the_relaxed_bare_face": "each element's outermost atom lies at a depth of 0.0 Å for O, 1.3 Å for Mo and 2.2 Å for Bi", "hse06_gap_eV": 3.05, "r2scan_rvv10_gap_without_spin_orbit_coupling_eV": 2.25, "spin_orbit_coupling_included": true, "bare_ionisation_energy_eV": 7.46, "bare_electron_affinity_eV": 4.42}, "film": {"formula": "TlF", "space_group": "Pbcm", "lattice_lengths_A": [6.046, 5.356, 5.044], "face": "(100)", "cells_in_the_ending": 1, "outer_planes_before_relaxing": "Tl₂, F₂ at 0.8 Å, F₂ at 2.4 Å", "on_the_relaxed_bare_face": "each element's outermost atom lies at a depth of 0.0 Å for Tl and 0.8 Å for F", "note": "The lattice lengths are the unstrained crystal's, and the bare levels the strained film's.", "hse06_gap_eV": 3.49, "r2scan_rvv10_gap_without_spin_orbit_coupling_eV": 3.12, "spin_orbit_coupling_included": true, "bare_ionisation_energy_eV": 6.14, "bare_electron_affinity_eV": 2.64}, "fit": "4 cells of TlF(100) on 1 of Bi₂MoO₆(120), with [010] along [001], in 106.9 Å² and 240 atoms; the film is strained by +2.2% and −3.1% in the plane and +1.1% along its normal", "values": {"valence_offset_eV": 1.0, "conduction_offset_eV": 1.45, "work_of_separation_J_per_m2": 0.28, "shortest_distance_across_A": 2.81, "interface_dipole_eV": -0.33, "alignment": "staggered (type II), with the lower conduction edge in Bi₂MoO₆ and the higher valence edge in TlF"}, "standard_errors": {"work_of_separation_J_per_m2": 0.02, "valence_offset_eV": 0.14, "conduction_offset_eV": 0.14, "interface_dipole_eV": 0.03}, "definitions": {"valence_offset_eV": "The film's valence edge less the substrate's.", "conduction_offset_eV": "The film's conduction edge less the substrate's.", "work_of_separation_J_per_m2": "The energy to part the interface into two relaxed slabs, with the film still strained.", "shortest_distance_across_A": "The shortest distance between an atom of the substrate and one of the film.", "interface_dipole_eV": "How far joining raises the film's levels against the substrate's, from where a common vacuum level puts them.", "standard_errors": "Rough allowances for tied endings, a field in a slab, charge in r²SCAN's bands or a semimetal's gap on the k-mesh. They aren't statistical, and leave out the method's own error."}, "search": ["the learned potential PET-MAD, with D3's dispersion, relaxed 32 placings of 2 pairs of endings, and has a work of separation of 0.37 J/m² for this one", "Bi₂MoO₆ ends, before relaxing and in one cell of its face, in O₂, Mo at 1.0 Å, Bi₂O at 1.7 Å, O₇ at 2.1 Å (the cut goes through a plane of O₉, and leaves it partly filled, with O₂)", "TlF ends, before relaxing and in one cell of its face, in Tl₂, F₂ at 0.8 Å, F₂ at 2.4 Å"], "other_endings": ["in the same DFT with Bi₂MoO₆ ending in O₂, Bi at 0.4 Å, Mo at 1.0 Å, BiO at 1.7 Å (the cut goes through a plane of O₉, and leaves it partly filled, with O₂), which ranks 0.01 J/m² behind: valence offset +0.73 eV, conduction offset +1.18 eV, dipole −0.39 eV and work of separation 0.24 J/m², with a bare ionisation energy of 7.25 eV for Bi₂MoO₆ and F–O nearest across (its joined cell's furthest atom, of O, moved 1.10 Å)", "another pair of endings ties with the first, in this ranking or in the potential's alone, so its values could have come first"], "bonding": "shortest distance across 2.81 Å (Tl–O, the film's atom first); contacts within 1.17 times their covalent radii and 0.7 Å of both atoms' shortest: Tl–Mo 0.9 per nm² at 3.44 Å", "structure": {"cell_A": [[5.473, 0.0, 0.0], [0.0, 19.539, 0.0], [0.0, 0.0, 50.4]], "symbols": "O O Mo Bi Bi O O O O O O O O Bi Bi O O Mo Mo O Bi O Bi O O O O O O O O O O Bi Bi Mo Mo Bi Bi O O O O O O O O O O Bi Bi O O Mo Mo O Bi O Bi O O O O O O O O O O Bi Bi Mo Mo Bi Bi O O O O O O O O O O Bi Bi O O Mo Mo O Bi O Bi O O O O O O O O O O Bi Bi Mo Mo Bi Bi O O O O O O O O O O Bi Bi O O Mo Mo O Bi O Bi O O O O O O O O Bi Bi Mo O O Tl Tl F F F F Tl Tl Tl Tl F F F F Tl Tl Tl Tl F F F F Tl Tl Tl Tl F F F F Tl Tl Tl Tl F F F F Tl Tl Tl Tl F F F F Tl Tl Tl Tl F F F F Tl Tl Tl Tl F F F F Tl Tl Tl Tl F F F F Tl Tl Tl Tl F F F F Tl Tl Tl Tl F F F F Tl Tl Tl Tl F F F F Tl Tl", "substrate_atoms": 144, "positions_from_the_learned_potential_A": [[3.65, 7.04, 7.15], [0.16, 5.18, 6.61], [5.08, 6.28, 7.79], [2.81, 11.96, 8.78], [0.2, 2.27, 8.6], [0.63, 7.69, 8.31], [0.79, 13.96, 8.47], [3.6, 3.03, 8.87], [1.78, 5.24, 8.78], [1.47, 10.36, 8.95], [4.47, 0.55, 9.09], [1.57, 0.43, 8.97], [4.08, 10.3, 9.03], [2.61, 8.44, 9.07], [0.21, 18.34, 9.33], [4.46, 5.44, 9.34], [4.04, 15.3, 9.38], [2.77, 4.37, 9.86], [5.34, 14.27, 9.9], [1.31, 3.13, 10.4], [2.8, 0.66, 10.71], [1.83, 12.81, 10.66], [5.44, 10.23, 10.73], [1.53, 8.38, 11.05], [4.36, 18.23, 11.08], [1.62, 18.22, 11.03], [4.28, 8.36, 11.12], [4.47, 12.76, 10.48], [0.66, 15.28, 11.19], [4.13, 3.13, 11.35], [2.78, 5.42, 11.34], [0.52, 1.04, 11.65], [3.26, 10.81, 11.71], [2.86, 16.43, 11.65], [0.1, 6.64, 11.61], [2.79, 12.48, 12.17], [0.07, 2.75, 12.3], [2.8, 8.71, 12.86], [0.03, 18.65, 12.91], [0.58, 4.41, 12.85], [3.45, 14.11, 12.68], [0.51, 9.78, 13.25], [1.47, 12.21, 13.29], [3.34, 19.48, 13.3], [2.03, 2.37, 13.36], [1.55, 6.95, 13.38], [4.35, 16.72, 13.39], [1.61, 16.67, 13.46], [4.28, 6.89, 13.46], [2.75, 5.15, 13.74], [0.08, 14.91, 13.76], [4.77, 2.1, 13.76], [4.2, 11.83, 13.85], [2.84, 1.27, 14.5], [0.1, 11.0, 14.59], [1.47, 0.44, 15.24], [2.81, 16.9, 15.33], [2.03, 10.17, 15.33], [0.02, 7.12, 15.35], [1.55, 5.38, 15.62], [4.35, 15.14, 15.63], [1.61, 15.09, 15.69], [4.28, 5.32, 15.71], [4.77, 9.9, 15.73], [0.6, 12.32, 15.79], [4.2, 0.06, 15.8], [3.25, 2.49, 15.83], [0.6, 17.61, 16.06], [3.25, 7.83, 16.14], [2.81, 13.27, 16.18], [0.02, 3.49, 16.19], [2.84, 9.52, 16.78], [0.1, 19.22, 16.84], [2.75, 5.72, 17.43], [0.08, 15.47, 17.44], [0.51, 1.38, 17.48], [3.34, 11.13, 17.56], [0.51, 6.71, 17.79], [1.47, 9.14, 17.82], [3.34, 16.42, 17.83], [2.03, 18.84, 17.89], [1.55, 3.88, 17.91], [4.35, 13.65, 17.93], [1.61, 13.6, 17.99], [4.28, 3.82, 18.0], [2.75, 2.08, 18.27], [0.08, 11.84, 18.29], [4.77, 18.57, 18.29], [4.2, 8.77, 18.38], [2.84, 17.74, 19.03], [0.1, 7.93, 19.12], [1.47, 16.91, 19.77], [2.81, 13.83, 19.86], [2.03, 7.1, 19.86], [0.02, 4.05, 19.88], [1.55, 2.31, 20.16], [4.35, 12.07, 20.16], [1.58, 12.08, 20.28], [4.28, 2.27, 20.26], [4.79, 6.8, 20.27], [0.63, 9.26, 20.3], [4.21, 16.38, 20.31], [3.3, 18.91, 20.38], [0.82, 14.65, 21.1], [3.28, 4.81, 20.78], [2.78, 10.2, 20.69], [0.01, 0.49, 20.76], [2.94, 6.53, 21.27], [0.03, 16.25, 21.48], [2.72, 2.65, 22.0], [0.11, 12.36, 22.02], [0.53, 17.91, 21.93], [3.4, 8.23, 21.88], [0.55, 3.9, 22.13], [1.77, 6.29, 22.66], [3.43, 13.52, 22.42], [1.8, 16.0, 23.4], [1.5, 0.87, 22.59], [4.36, 10.59, 22.64], [1.64, 10.54, 22.57], [4.26, 0.79, 22.62], [2.73, 18.53, 22.92], [0.05, 8.63, 22.85], [4.58, 15.95, 23.02], [4.39, 6.04, 22.98], [2.69, 14.45, 23.8], [0.12, 4.82, 23.67], [1.41, 13.37, 24.3], [2.89, 10.37, 24.35], [1.91, 3.72, 24.15], [5.42, 0.77, 24.5], [1.38, 18.52, 24.66], [4.2, 8.68, 24.57], [1.59, 8.64, 24.6], [4.24, 18.44, 24.66], [4.55, 3.65, 24.41], [0.7, 5.88, 25.03], [3.69, 14.64, 25.2], [3.45, 1.56, 25.66], [2.75, 6.86, 24.76], [0.11, 16.82, 24.91], [2.56, 3.11, 25.75], [3.22, 4.44, 26.68], [1.1, 2.66, 26.57], [4.0, 0.06, 43.78], [1.39, 2.5, 43.79], [0.92, 0.06, 43.0], [4.48, 2.5, 42.99], [1.75, 2.51, 41.37], [3.64, 0.06, 41.36], [4.13, 2.5, 40.58], [1.25, 0.06, 40.58], [3.99, 0.05, 37.65], [1.4, 2.5, 37.65], [0.93, 0.06, 36.87], [4.47, 2.49, 36.87], [1.73, 2.49, 35.23], [3.66, 0.05, 35.22], [4.13, 2.49, 34.45], [1.25, 0.05, 34.45], [3.97, 19.51, 31.53], [1.43, 2.46, 31.72], [0.84, 0.04, 30.78], [4.45, 2.52, 31.21], [1.76, 2.47, 29.39], [3.61, 19.51, 29.15], [4.25, 2.55, 28.7], [1.26, 0.21, 28.27], [4.0, 4.95, 43.78], [1.39, 7.39, 43.79], [0.92, 4.95, 43.0], [4.48, 7.39, 42.99], [1.75, 7.39, 41.37], [3.64, 4.94, 41.36], [4.13, 7.38, 40.58], [1.25, 4.94, 40.58], [3.99, 4.94, 37.65], [1.4, 7.38, 37.65], [0.93, 4.94, 36.87], [4.47, 7.38, 36.87], [1.73, 7.38, 35.23], [3.66, 4.94, 35.22], [4.13, 7.38, 34.45], [1.25, 4.93, 34.45], [3.95, 5.01, 31.74], [1.4, 7.44, 31.43], [0.86, 4.94, 31.1], [4.52, 7.42, 30.67], [1.7, 7.48, 29.03], [3.52, 5.02, 29.44], [4.09, 7.19, 28.27], [1.13, 4.88, 28.51], [4.0, 9.83, 43.78], [1.39, 12.27, 43.79], [0.92, 9.83, 43.0], [4.48, 12.27, 42.99], [1.75, 12.28, 41.37], [3.64, 9.83, 41.36], [4.13, 12.27, 40.58], [1.25, 9.83, 40.58], [3.99, 9.82, 37.65], [1.4, 12.27, 37.65], [0.93, 9.83, 36.87], [4.47, 12.26, 36.87], [1.73, 12.26, 35.23], [3.66, 9.82, 35.22], [4.13, 12.26, 34.45], [1.25, 9.82, 34.45], [3.96, 9.86, 31.26], [1.37, 12.29, 31.28], [0.88, 9.88, 30.55], [4.49, 12.29, 30.46], [1.73, 12.3, 28.88], [3.66, 9.82, 28.86], [4.1, 12.29, 28.03], [1.21, 9.79, 28.12], [4.0, 14.72, 43.78], [1.39, 17.16, 43.79], [0.92, 14.72, 43.0], [4.48, 17.16, 42.99], [1.75, 17.16, 41.37], [3.64, 14.71, 41.36], [4.13, 17.15, 40.58], [1.25, 14.71, 40.58], [3.99, 14.71, 37.65], [1.4, 17.15, 37.65], [0.93, 14.71, 36.87], [4.47, 17.15, 36.87], [1.73, 17.15, 35.23], [3.66, 14.71, 35.22], [4.13, 17.15, 34.45], [1.25, 14.7, 34.45], [3.98, 14.68, 31.28], [1.39, 17.12, 31.32], [0.87, 14.7, 30.49], [4.48, 17.1, 30.58], [1.74, 17.13, 28.92], [3.63, 14.72, 28.9], [4.09, 17.24, 28.19], [1.26, 14.71, 28.05]], "relaxed_positions_A": [[3.65, 7.04, 7.15], [0.16, 5.18, 6.61], [5.08, 6.28, 7.79], [2.81, 11.96, 8.78], [0.2, 2.27, 8.6], [0.63, 7.69, 8.31], [0.79, 13.96, 8.47], [3.6, 3.03, 8.87], [1.78, 5.24, 8.78], [1.47, 10.36, 8.95], [4.47, 0.55, 9.09], [1.57, 0.43, 8.97], [4.08, 10.3, 9.03], [2.61, 8.44, 9.07], [0.21, 18.34, 9.33], [4.46, 5.44, 9.34], [4.04, 15.3, 9.38], [2.77, 4.37, 9.86], [5.34, 14.27, 9.9], [1.31, 3.13, 10.4], [2.8, 0.66, 10.71], [1.83, 12.81, 10.66], [5.44, 10.23, 10.73], [1.53, 8.38, 11.05], [4.36, 18.23, 11.08], [1.62, 18.22, 11.03], [4.28, 8.36, 11.12], [4.47, 12.76, 10.48], [0.66, 15.28, 11.19], [4.13, 3.13, 11.35], [2.78, 5.42, 11.34], [0.52, 1.04, 11.65], [3.26, 10.81, 11.71], [2.86, 16.43, 11.65], [0.1, 6.64, 11.61], [2.79, 12.48, 12.17], [0.07, 2.75, 12.3], [2.8, 8.71, 12.86], [0.03, 18.65, 12.91], [0.58, 4.41, 12.85], [3.45, 14.11, 12.68], [0.51, 9.78, 13.25], [1.47, 12.21, 13.29], [3.34, 19.48, 13.3], [2.03, 2.37, 13.36], [1.55, 6.95, 13.38], [4.35, 16.72, 13.39], [1.61, 16.67, 13.46], [4.28, 6.89, 13.46], [2.75, 5.15, 13.74], [0.08, 14.91, 13.76], [4.77, 2.1, 13.76], [4.2, 11.83, 13.85], [2.84, 1.27, 14.5], [0.1, 11.0, 14.59], [1.47, 0.44, 15.24], [2.81, 16.9, 15.33], [2.03, 10.17, 15.33], [0.02, 7.12, 15.35], [1.55, 5.38, 15.62], [4.35, 15.14, 15.63], [1.61, 15.09, 15.69], [4.28, 5.32, 15.71], [4.77, 9.9, 15.73], [0.6, 12.32, 15.79], [4.2, 0.06, 15.8], [3.25, 2.49, 15.83], [0.6, 17.61, 16.06], [3.25, 7.83, 16.14], [2.81, 13.27, 16.18], [0.02, 3.49, 16.19], [2.84, 9.52, 16.78], [0.1, 19.22, 16.84], [2.75, 5.72, 17.43], [0.08, 15.47, 17.44], [0.51, 1.38, 17.48], [3.34, 11.13, 17.56], [0.51, 6.71, 17.79], [1.47, 9.14, 17.82], [3.34, 16.42, 17.83], [2.03, 18.84, 17.89], [1.55, 3.88, 17.91], [4.35, 13.65, 17.93], [1.61, 13.6, 17.99], [4.28, 3.82, 18.0], [2.75, 2.08, 18.27], [0.08, 11.84, 18.29], [4.77, 18.57, 18.29], [4.2, 8.77, 18.38], [2.84, 17.74, 19.03], [0.1, 7.93, 19.12], [1.47, 16.91, 19.77], [2.81, 13.83, 19.86], [2.03, 7.1, 19.86], [0.02, 4.05, 19.88], [1.55, 2.31, 20.16], [4.35, 12.07, 20.16], [1.59, 12.06, 20.28], [4.28, 2.27, 20.23], [4.8, 6.86, 20.28], [0.63, 9.29, 20.3], [4.21, 16.36, 20.33], [3.31, 18.9, 20.37], [0.83, 14.66, 21.12], [3.31, 4.81, 20.79], [2.75, 10.15, 20.74], [0.03, 0.5, 20.79], [2.83, 6.49, 21.32], [0.02, 16.24, 21.52], [2.75, 2.62, 22.0], [0.09, 12.34, 22.02], [0.53, 17.91, 21.93], [3.31, 8.16, 21.98], [0.36, 3.8, 22.17], [1.44, 6.17, 22.36], [3.44, 13.55, 22.39], [1.79, 16.02, 23.41], [1.51, 0.86, 22.58], [4.32, 10.55, 22.65], [1.61, 10.49, 22.59], [4.27, 0.82, 22.62], [2.7, 18.51, 22.96], [0.07, 8.6, 22.89], [4.56, 15.97, 23.04], [4.14, 5.98, 23.17], [2.67, 14.45, 23.78], [0.08, 4.82, 23.67], [1.39, 13.36, 24.25], [2.92, 10.36, 24.38], [1.91, 3.73, 24.1], [5.37, 0.81, 24.54], [1.35, 18.5, 24.67], [4.31, 8.73, 24.66], [1.71, 8.59, 24.55], [4.23, 18.47, 24.67], [4.62, 3.68, 24.57], [0.83, 5.95, 24.89], [3.66, 14.62, 25.19], [3.4, 1.55, 25.53], [2.94, 6.91, 25.05], [0.08, 16.84, 24.98], [2.53, 3.12, 25.71], [3.14, 4.49, 26.62], [1.06, 2.67, 26.5], [3.99, 0.08, 43.74], [1.39, 2.52, 43.75], [0.91, 0.08, 42.96], [4.47, 2.52, 42.95], [1.74, 2.52, 41.33], [3.64, 0.07, 41.32], [4.13, 2.51, 40.54], [1.25, 0.08, 40.54], [3.99, 0.07, 37.61], [1.39, 2.51, 37.61], [0.92, 0.07, 36.83], [4.46, 2.51, 36.83], [1.72, 2.51, 35.19], [3.65, 0.07, 35.18], [4.12, 2.51, 34.41], [1.25, 0.07, 34.41], [3.96, 19.52, 31.52], [1.4, 2.47, 31.69], [0.81, 0.04, 30.67], [4.43, 2.52, 31.1], [1.73, 2.48, 29.32], [3.55, 19.5, 29.11], [4.2, 2.54, 28.66], [1.24, 0.19, 28.24], [3.99, 4.96, 43.74], [1.39, 7.4, 43.75], [0.91, 4.96, 42.96], [4.47, 7.4, 42.95], [1.74, 7.41, 41.33], [3.64, 4.96, 41.32], [4.13, 7.4, 40.54], [1.25, 4.96, 40.54], [3.99, 4.95, 37.61], [1.39, 7.4, 37.61], [0.92, 4.96, 36.83], [4.46, 7.39, 36.83], [1.72, 7.39, 35.19], [3.65, 4.95, 35.18], [4.12, 7.39, 34.41], [1.25, 4.95, 34.41], [3.94, 5.01, 31.72], [1.37, 7.45, 31.44], [0.83, 4.94, 31.02], [4.49, 7.43, 30.58], [1.68, 7.47, 29.02], [3.47, 5.03, 29.39], [4.01, 7.22, 28.29], [1.09, 4.89, 28.5], [3.99, 9.85, 43.74], [1.39, 12.29, 43.75], [0.91, 9.85, 42.96], [4.47, 12.29, 42.95], [1.74, 12.29, 41.33], [3.64, 9.84, 41.32], [4.13, 12.28, 40.54], [1.25, 9.84, 40.54], [3.99, 9.84, 37.61], [1.39, 12.28, 37.61], [0.92, 9.84, 36.83], [4.46, 12.28, 36.83], [1.72, 12.28, 35.19], [3.65, 9.84, 35.18], [4.12, 12.28, 34.41], [1.25, 9.83, 34.41], [3.96, 9.89, 31.26], [1.37, 12.3, 31.27], [0.87, 9.89, 30.49], [4.49, 12.29, 30.4], [1.74, 12.3, 28.85], [3.65, 9.79, 28.84], [4.09, 12.3, 28.01], [1.22, 9.81, 28.1], [3.99, 14.73, 43.74], [1.39, 17.17, 43.75], [0.91, 14.73, 42.96], [4.47, 17.17, 42.95], [1.74, 17.18, 41.33], [3.64, 14.73, 41.32], [4.13, 17.17, 40.54], [1.25, 14.73, 40.54], [3.99, 14.72, 37.61], [1.39, 17.17, 37.61], [0.92, 14.73, 36.83], [4.46, 17.16, 36.83], [1.72, 17.16, 35.19], [3.65, 14.72, 35.18], [4.12, 17.16, 34.41], [1.25, 14.72, 34.41], [3.99, 14.68, 31.27], [1.38, 17.13, 31.3], [0.87, 14.71, 30.43], [4.47, 17.11, 30.51], [1.75, 17.13, 28.87], [3.63, 14.73, 28.86], [4.08, 17.23, 28.17], [1.27, 14.71, 28.04]], "largest_force_eV_per_A": 0.076}, "notes_on_the_results": {"warnings": ["Bi₂MoO₆'s bare levels, and so the dipole, are those of its partly filled plane, and may be far from a real surface's. So may the line-up, where the crystals hardly bond.", "The joined cell has rearranged, moving an atom of O in Bi₂MoO₆ by 1.4 Å, and another search could end elsewhere.", "Alone, the slab of Bi₂MoO₆ has rearranged, moving an atom of O by 1.4 Å, much as in the joined cell. Its bare levels are that slab's, and the work is measured against it."]}, "run_times": ["structure search with the learned potential PET-MAD and D3 (240 atoms): 1,065 s on 16 vCPUs (Intel Xeon).", "r²SCAN+rVV10 potentials and edges of a bulk crystal in our DFT code, 2 runs (8 to 36 atoms): 4 to 11 s each on 16 vCPUs (AMD EPYC).", "HSE06 band edges of a bulk crystal in our DFT code (36 atoms): 47 s on 60 vCPUs (AMD EPYC).", "HSE06 band edges of a bulk crystal in our DFT code (8 atoms): 8 s on 16 vCPUs (AMD EPYC).", "r²SCAN+rVV10 relaxation of a slab in our DFT code, 2 runs (240 atoms): 885 to 2,685 s each on 60 vCPUs (AMD EPYC).", "r²SCAN+rVV10 single point of a slab in our DFT code, 2 runs (240 atoms): 213 to 319 s each on 60 vCPUs (AMD EPYC).", "r²SCAN+rVV10 relaxation of a slab in our DFT code, 3 runs (96 to 144 atoms): 135 to 378 s each on 16 vCPUs (AMD EPYC).", "r²SCAN+rVV10 single point of a slab in our DFT code, 3 runs (96 to 144 atoms): 69 to 171 s each on 16 vCPUs (AMD EPYC, Intel Xeon)."]}